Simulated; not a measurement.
{"film": "amorphous In–Ga–Zn oxide (In:Ga:Zn = 1:3:6)", "defect": "an oxygen vacancy", "series": "Oxygen vacancies in amorphous In–Ga–Zn oxide (In:Ga:Zn = 1:3:6), from site to site", "method": "Plane-wave PAW DFT in our DFT code, at the one k-point (¼, ¼, ¼) and at the film's own fixed lattice. r²SCAN found the structures, with the middle of a smooth cutoff at 330 eV in the searches and then at 540 eV. HSE06, DD-PBE0 and HISS are single points at those structures, at 510 eV. DD-PBE0 has 1/ε∞ = 0.288 of exact exchange, by the film's calculated ε∞, and HISS is a double range-separated hybrid. An even number of electrons was relaxed without spin, and then tested for a lower magnetic state in r²SCAN, but in the hybrids only at saddles with a narrow gap. \"HSE06, relaxed\" is no single point, but has each structure converged again in HSE06. At each charge DFT relaxed starting structures about the site, and for a full shell that stayed there a learned potential proposed more. The lowest form at the site was taken, which needn't be the lowest in the cell. Where hops were searched, it then settled, step by step, into any lower minimum that it reaches with its electrons kept, either over less than 0.2 eV or, if that minimum is no hop away, by a way no higher than its lowest hop. Values are for the settled form unless they say otherwise. A vacancy lies at that O site of the perfect film which is left over when all O are matched to those by the least movement, so it can move while trapped electrons stay on some of the same metals. An ionised one often settles at another site, and its main level then includes that move. Annealing, which wasn't done, would let an ionised one find lower sites and the glass close up further about it, and so raise its levels. A hop moves an O or H by over 1.5 Å to another site, or changes what an H is bonded to. It keeps any trapped electrons at every minimum and saddle on its way, and in r²SCAN has a barrier back of at least 0.15 eV. Its barrier is r²SCAN's highest saddle over the start, with no zero-point energy or correction for images. Where it has several, those within 0.1 eV of that one were tested too, and some lower ones, as where its prefactor is large. Its rate adds the waiting time over any of them that lengthens the wait by a quarter or more in some method. An untested one may still be the slowest. A rate is along that one way, and counts no time in any minimum but the start. A hop's end may fall further. A single hop may be undone, so these aren't the activation energies of diffusion. Climbing-image nudged elastic bands (NEBs) ran towards the likeliest neighbouring minima. A saddle was sought at each hump, and any that converged was relaxed down both sides, until saddles, or NEBs with no hump, joined the two ends, or a few rounds had run. The lowest hops found are given, with each sort of end in turn. Rates are from harmonic transition-state theory with quantum modes and no thermal expansion, times Skodje and Truhlar's tunnelling factor for a parabolic barrier. A prefactor is one saddle's rate divided by exp(−barrier/kT), so it includes the zero-point energy, which the barrier leaves out. Every method's rate has r²SCAN's prefactor, in which any other mode within 15 cm⁻¹ of zero counts as 15. The modes are the whole cell's, at the lower cutoff. Structures and charges are r²SCAN's. In, Ga and Zn count as bonded to O within 2.65, 2.35 and 2.5 Å, and to H within 2.45, 2.2 and 2.25. A bond to O is broken or made if it passes that by 0.15 Å on both sides. Coordinates are in Å from the O, the vacant site, the H or the middle of two H.", "film's_making": "The film is modelled by 8 cubic, periodic and stoichiometric cells of 154 atoms, with no surface and no hydrogen of their own. A learned potential cooled each from a melt, at 10 K/ps from 1,900 to 700 K, at no pressure. r²SCAN relaxed the cells to zero pressure, though a cube keeps a shear stress of about 1 GPa, and aged them: it put a vacancy (neutral, and +2) or a proton at each O, or a hydride beside each metal atom, relaxed, undid that and relaxed again, and kept any form that was over 0.04 eV lower with no O–O or metal–metal bond. A wider search can still find lower ones. A sputtered or ALD film isn't made so, and its structure may differ.", "known_errors": "At 34 sites r²SCAN's search was repeated with twice the effort and another seed. Of their 50 lowest barriers, 37 stayed within 0.05 eV. The rest moved by a median of 24%, and three several-fold, mostly as the defect began in another form. At the full cutoff and with opposite finite differences, 12 hops' r²SCAN prefactors moved by 0.08 of a decade (root mean square; 20%), but the harmonic approximation itself wasn't tested. Converged again in cells eight times as large, in r²SCAN at the lower cutoff, 61 barriers moved by 0.10 eV (root mean square; 12% of their mean), and most where the defect rearranges the film widely. Nine more had saddles whose filled level lay over r²SCAN's conduction edge or within 0.3 eV of it, and at least four of those ionised. Even with their electrons kept at the defect, the nine fell by 25% on average (17% in HSE06 at those structures), and two by over 75%. At the same structures, 31 r²SCAN barriers differed in VASP by 0.05 eV (root mean square; 6%). Against the RPA at the same structures, 36 barriers of defects with H were on average 12% lower in r²SCAN, and 7 to 8% in HSE06 and DD-PBE0, while HISS's scattered by 12%. For 24 of bare vacancies, the root mean square difference was 5% in HSE06 and DD-PBE0, 10% in r²SCAN and 14% in HISS. ", "lab_check": "We found no measured barrier or rate that is known to be this defect's, so these values are unchecked. Models of films' anneals and transistors' drift that were built on like calculations have missed their tests against measurements.", "cell": {"atoms": "In7 Ga21 Zn42 O84", "side_Å": 12.59, "film's_density_g/cm³": 5.44}, "site": "cell 7, site 102 (GaZn3), an O that was chosen at random, apart from its cell's others", "charges": [{"charge": "+2", "start": {"vacant_O_site_in_the_perfect_film": {"its_metals_(and_how_many_O_each_has)": "Zn at 1.90 Å (3 O), Ga at 1.92 Å (4 O), Zn at 2.03 Å (4 O), Zn at 2.12 Å (4 O)", "Bader_charge_e": -1.29, "electron's_potential_energy_over_the_mean_at_O_eV": -0.68}}, "search": "11 relaxations at neighbouring places, 48 NEBs and 57 saddles, after pooling with another search in this cell", "hops": [{"hop": "the vacancy moves", "saddles_on_the_way": 1, "film's_change": {"furthest_move": "Zn by 1.84 Å", "move_over_0.5_Å": "5 Zn, 3 O and 1 Ga", "bonds_broken": "1 Ga–O and 6 Zn–O", "bonds_made": "1 Ga–O and 7 Zn–O"}, "saddle": {"its_unstable_mode_moves_most": "O", "moving_O's_metals": "Zn at 1.95 Å (3 O), Zn at 1.97 Å (4 O), Zn at 2.10 Å (4 O), Zn at 2.32 Å (5 O)", "atoms_within_3.5_Å_of_the_moving_O_xyz": "O 0.00 0.00 0.00; Zn -0.76 -0.79 1.61; Zn -0.29 -0.96 -1.70; Zn 1.16 1.75 0.07; Zn 1.95 -0.72 1.03; Zn -1.51 1.81 -1.31; O 2.68 0.68 -0.28; O 0.57 -2.10 1.89; O -1.26 0.53 -2.67; O -0.26 3.03 -0.40; O -2.22 0.05 2.31; O 1.26 -0.69 -3.00", "imaginary_wavenumber_cm⁻¹": 108}, "end": {"metals_about_the_emptied_site": "Zn5"}, "end_over_the_start_eV": {"r²SCAN": -0.95, "HSE06": -0.91, "DD-PBE0": -0.87, "HISS": -0.71, "HSE06, relaxed": -0.92}, "barrier_eV": {"r²SCAN": 0.37, "HSE06": 0.42, "DD-PBE0": 0.46, "HISS": 0.62, "HSE06, relaxed": 0.43}, "barrier's_range_across_methods": {"eV": 0.25, "percent_of_their_mean": 53}, "zero-point_change_eV": -0.06, "rates": {"100 °C": {"prefactor_THz": 34.0, "log10_of_the_rate_per_second": {"r²SCAN": 8.5, "HSE06": 7.8, "DD-PBE0": 7.3, "HISS": 5.2, "HSE06, relaxed": 7.7}, "range_in_decades": 3.3}, "250 °C": {"prefactor_THz": 26.0, "log10_of_the_rate_per_second": {"r²SCAN": 9.8, "HSE06": 9.3, "DD-PBE0": 8.9, "HISS": 7.5, "HSE06, relaxed": 9.3}, "range_in_decades": 2.4}, "400 °C": {"prefactor_THz": 23.0, "log10_of_the_rate_per_second": {"r²SCAN": 10.6, "HSE06": 10.2, "DD-PBE0": 9.9, "HISS": 8.7, "HSE06, relaxed": 10.2}, "range_in_decades": 1.8}}}, {"hop": "the vacancy moves", "saddles_on_the_way": 2, "film's_change": {"furthest_move": "O by 1.65 Å", "move_over_0.5_Å": "4 O, 1 Ga and 3 Zn", "bonds_broken": "1 Ga–O and 2 Zn–O", "bonds_made": "1 Ga–O and 5 Zn–O"}, "saddle": {"its_unstable_mode_moves_most": "Ga", "moving_O's_metals": "Ga at 1.79 Å (3 O), Zn at 1.88 Å (3 O), Zn at 2.01 Å (4 O)", "atoms_within_3.5_Å_of_the_moving_O_xyz": "O 0.00 0.00 0.00; Ga -0.24 -1.74 -0.31; Zn -1.14 1.33 0.69; Zn 1.81 0.85 0.18; Zn -0.11 0.68 -2.53; O 1.41 1.78 -1.49; O 1.24 -2.41 -0.96; O -1.88 -2.42 -0.31; O -0.91 3.04 0.01; O -1.25 -1.10 -2.77; O -2.48 0.95 1.92; O 3.31 -0.42 0.03; O 2.41 1.11 2.10", "imaginary_wavenumber_cm⁻¹": 82}, "end": {"metals_about_the_emptied_site": "InGaZn"}, "end_over_the_start_eV": {"r²SCAN": 0.06, "HSE06": 0.05, "DD-PBE0": 0.02, "HISS": 0.04, "HSE06, relaxed": 0.05}, "barrier_eV": {"r²SCAN": 0.55, "HSE06": 0.57, "DD-PBE0": 0.57, "HISS": 0.66, "HSE06, relaxed": 0.57}, "barrier's_range_across_methods": {"eV": 0.11, "percent_of_their_mean": 19}, "zero-point_change_eV": -0.06, "rates": {"100 °C": {"prefactor_THz": 100.0, "log10_of_the_rate_per_second": {"r²SCAN": 6.5, "HSE06": 6.4, "DD-PBE0": 6.3, "HISS": 5.0, "HSE06, relaxed": 6.4}, "range_in_decades": 1.5}, "250 °C": {"prefactor_THz": 85.0, "log10_of_the_rate_per_second": {"r²SCAN": 8.6, "HSE06": 8.5, "DD-PBE0": 8.4, "HISS": 7.5, "HSE06, relaxed": 8.5}, "range_in_decades": 1.1}, "400 °C": {"prefactor_THz": 79.0, "log10_of_the_rate_per_second": {"r²SCAN": 9.8, "HSE06": 9.7, "DD-PBE0": 9.6, "HISS": 8.9, "HSE06, relaxed": 9.7}, "range_in_decades": 0.8}}}, {"hop": "the vacancy moves", "saddles_on_the_way": 2, "at_the_highest": "a rearrangement on the way", "film's_change": {"furthest_move": "O by 2.02 Å", "move_over_0.5_Å": "5 O and 3 Zn", "bonds_broken": "5 Zn–O", "bonds_made": "5 Zn–O"}, "saddle": {"its_unstable_mode_moves_most": "O", "moving_O's_metals": "Ga at 1.79 Å (4 O), Zn at 1.95 Å (4 O)", "atoms_within_3.5_Å_of_the_moving_O_xyz": "O 0.00 0.00 0.00; Ga -0.29 -1.44 -1.02; Zn 1.38 1.15 -0.76; Zn -1.15 2.03 -0.91; Zn -0.52 -2.12 1.81; O 0.29 1.93 -2.24; O 0.95 -1.70 -2.33; O 2.34 1.84 0.85; O -0.37 -3.12 0.07; O -2.54 1.83 0.27; O -1.95 -1.83 -1.71; O -2.34 -1.66 1.53; O 3.10 0.30 -1.28; In 3.40 -0.19 0.78", "imaginary_wavenumber_cm⁻¹": 105}, "end": {"metals_about_the_emptied_site": "Zn3"}, "end_over_the_start_eV": {"r²SCAN": 0.57, "HSE06": 0.59, "DD-PBE0": 0.62, "HISS": 0.73, "HSE06, relaxed": 0.58}, "barrier_eV": {"r²SCAN": 0.95, "HSE06": 0.97, "DD-PBE0": 1.01, "HISS": 1.13, "HSE06, relaxed": 0.97}, "barrier's_range_across_methods": {"eV": 0.18, "percent_of_their_mean": 18}, "zero-point_change_eV": -0.07, "rates": {"100 °C": {"prefactor_THz": 78.0, "log10_of_the_rate_per_second": {"r²SCAN": 1.1, "HSE06": 0.8, "DD-PBE0": 0.3, "HISS": -1.3, "HSE06, relaxed": 0.8}, "range_in_decades": 2.4}, "250 °C": {"prefactor_THz": 62.0, "log10_of_the_rate_per_second": {"r²SCAN": 4.7, "HSE06": 4.4, "DD-PBE0": 4.1, "HISS": 2.9, "HSE06, relaxed": 4.5}, "range_in_decades": 1.7}, "400 °C": {"prefactor_THz": 56.0, "log10_of_the_rate_per_second": {"r²SCAN": 6.7, "HSE06": 6.5, "DD-PBE0": 6.2, "HISS": 5.3, "HSE06, relaxed": 6.5}, "range_in_decades": 1.3}}}]}, {"charge": "0", "start": {"vacant_O_site_in_the_perfect_film": {"its_metals_(and_how_many_O_each_has)": "Zn at 1.90 Å (3 O), Ga at 1.92 Å (4 O), Zn at 2.03 Å (4 O), Zn at 2.12 Å (4 O)", "Bader_charge_e": -1.29, "electron's_potential_energy_over_the_mean_at_O_eV": -0.68}, "trapped_electrons": {"of_the_highest_filled_level": "Zn with 2 O has 19% (and gains 0.57 e), Ga with 3 O has 14% (and gains 0.52 e), Zn with 4 O has 5% (and gains 0.11 e)", "closest_of_those_metals": "Zn–Ga at 2.45 Å, against 3.14 in the perfect film"}}, "search": "12 relaxations at neighbouring places, 24 NEBs and 32 saddles", "ionising": "It can give electrons to the conduction band. In r²SCAN the lowest such way found has its top 0.89 eV over the start. That is only an upper bound, and has no rate, since the band lies well over its true edge at this k-point. That way is lower than any hop that was found at this charge, so in r²SCAN it would probably ionise first.", "hops": [{"hop": "the vacancy moves", "saddles_on_the_way": 2, "at_the_highest": "a rearrangement on the way", "film's_change": {"furthest_move": "O by 2.80 Å", "move_over_0.5_Å": "3 O and 3 Zn", "bonds_broken": "5 Zn–O", "bonds_made": "1 Ga–O and 2 Zn–O"}, "saddle": {"its_unstable_mode_moves_most": "O", "moving_O's_metals": "Zn at 1.88 Å (2 O), Zn at 1.94 Å (4 O), Zn at 1.96 Å (4 O)", "atoms_within_3.5_Å_of_the_moving_O_xyz": "O 0.00 0.00 0.00; Zn -1.27 -0.28 1.36; Zn -0.50 -0.41 -1.83; Zn 1.77 0.29 0.80; Ga -0.25 -2.54 1.07; O 2.36 1.59 -0.57; O 0.92 -3.13 -0.20; O -1.51 1.18 -2.69; O 0.98 -0.03 -3.16; O -2.52 0.80 2.15; O 3.11 -1.21 0.78; O -1.61 -2.01 -2.26; Zn 1.39 3.17 -0.16; Zn 2.58 0.65 -2.25", "imaginary_wavenumber_cm⁻¹": 157}, "end": {"trapped_electrons": {"of_the_highest_filled_level": "Zn with 2 O has 26% (and gains 0.65 e), Zn with 3 O has 17% (and gains 0.39 e)", "closest_of_those_metals": "Zn–Zn at 2.39 Å, against 3.18 in the perfect film"}, "metals_about_the_emptied_site": "Zn5"}, "end_over_the_start_eV": {"r²SCAN": -0.81, "HSE06": -0.86, "DD-PBE0": -0.86, "HISS": -0.9, "HSE06, relaxed": -0.85}, "barrier_eV": {"r²SCAN": 0.92, "HSE06": 1.19, "DD-PBE0": 1.35, "HISS": 1.56, "HSE06, relaxed": 1.16}, "barrier's_range_across_methods": {"eV": 0.64, "percent_of_their_mean": 51}, "zero-point_change_eV": -0.04, "rates": {"100 °C": {"prefactor_THz": 160.0, "log10_of_the_rate_per_second": {"DD-PBE0": -4.0}}, "250 °C": {"prefactor_THz": 140.0, "log10_of_the_rate_per_second": {"DD-PBE0": 1.2}}, "400 °C": {"prefactor_THz": 130.0, "log10_of_the_rate_per_second": {"DD-PBE0": 4.1}}}, "notes": ["At the saddle, in r²SCAN, HSE06, HISS and relaxed HSE06, the highest filled level lies over the conduction edge or within 0.3 eV of it, so in a larger cell the band may take its electrons.", "At the saddle, in DD-PBE0 and HISS, two electrons are unpaired, though the structure was found without spin.", "At the saddle, the program warns of gap_may_close in DD-PBE0 and HISS."]}]}], "note_on_the_runs": "A run of rough relaxations has up to four, with the time of all and the steps of the longest.", "run_times": ["rough r²SCAN relaxations of a search, in our DFT code, 6 runs (153 atoms): 153 to 422 s each on 8 vCPUs (AMD EPYC).", "rough r²SCAN bands, with their saddles and descents, in our DFT code, 72 runs (153 atoms): 86 to 2,065 s each on 8 vCPUs (AMD EPYC, AMD EPYC 9755, Intel Xeon).", "a rough r²SCAN saddle and its descents, in our DFT code, 2 runs (153 atoms): 375 to 2,413 s each on 4 vCPUs (AMD EPYC 9755, Intel Xeon).", "r²SCAN saddle search and single point, in our DFT code, 5 runs (153 atoms): 254 to 506 s each on 8 vCPUs (AMD EPYC, AMD EPYC 9755).", "single points in HSE06, DD-PBE0, HISS, with the search for lower states, in our DFT code, 2 runs (153 atoms): 35 to 37 s each on one H100.", "HSE06 saddle search and single point, in our DFT code (153 atoms): 22 s on one H100.", "r²SCAN relaxation and single point, in our DFT code, 4 runs (153 atoms): 188 to 224 s each on 8 vCPUs (AMD EPYC).", "single points in HSE06, DD-PBE0, HISS, with the search for lower states, in our DFT code, 6 runs (153 atoms): 34 to 261 s each on one H200.", "HSE06 relaxation and single point, in our DFT code, 3 runs (153 atoms): 18 to 23 s each on one H200.", "the whole cell's rough r²SCAN force constants, by finite differences, in our DFT code, 4 runs (153 atoms): 140 to 212 s each on one H100.", "HSE06 saddle search and single point, in our DFT code, 3 runs (153 atoms): 23 to 34 s each on one H200.", "the whole cell's rough r²SCAN force constants, by finite differences, in our DFT code, 4 runs (153 atoms): 124 to 145 s each on one H200.", "HSE06 relaxation and single point, in our DFT code (153 atoms): 20 s on one H100.", "single points in r²SCAN, HSE06, DD-PBE0, HISS, with the search for lower states, in our DFT code, 3 runs (153 atoms): 39 to 45 s each on one H100."]}